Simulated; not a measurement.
{"formula": "YTiIr2", "space_group": "Fm-3m", "property": "a calculation that gave no result", "of": {"calculation": "magnetocrystalline anisotropy", "settings": {"functional": "r2SCAN", "self-consistent": false}}, "method": {"name": "magnetocrystalline anisotropy, for the crystal as relaxed in r²SCAN", "program": "dft"}, "caution": "The crystal's structure or ground state is in some doubt; see the notes after the results.", "structure": {"cell": {"a": 6.529}, "sites": [["Y", "4a", 0, 0, 0], ["Ti", "4b", 0.5, 0.5, 0.5], ["Ir", "8c", 0.25, 0.25, 0.25]], "relaxed_in": "r²SCAN", "starting_structure": "a guess, made by putting other elements into a known structure and scaling its cell"}, "ground_state": {"method": "r²SCAN", "program": "dft", "energy_above_hull_meV_per_atom": 290, "magnetic_order": "ferromagnetic", "kind_of_order_is_decided_in_this_method": false}, "notes_on_the_results": {"notes": ["No orbital moments are given, since its moments vanish in this functional. By its cubic symmetry the crystal has no anisotropy of second order.", "The remaining notes are on the crystal's structure and ground state.", "The magnetic order is undecided, since the lowest states are too close to rank with confidence. DFT often gives a metal weak moments that the real one lacks, so this one's may not be real.", "The moments vanish in a run with spin–orbit coupling, so the magnetic order that is given may exist only without it."]}, "run_times": {"this_calculation": ["r²SCAN single point with force-theorem magnetic anisotropy, stopped by an error, 3 runs (4 atoms, 8×8×8 k-mesh, spin-polarised): 22 to 46 s each on 16 vCPUs (AMD EPYC), summing to 93 s."]}}